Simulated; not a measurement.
{"material": "I4/mmm TiAl₃(101) on R3m GeTe(11-20)", "family": "metals on semiconductors and insulators", "design": {"substrate": "GeTe", "film": "TiAl3", "fit": 1}, "method": "One abrupt interface between two stoichiometric slabs in vacuum, at 0 K, with the film strained to the substrate. Indices are on the axes of each space group's standard setting. Each crystal was relaxed beforehand in r²SCAN+rVV10 in VASP. The learned potential PET-MAD ranked its faces and endings, and with D3 chose the arrangement, and but for magnetic metals and some other magnets set the film's thinning and inner displacements and each slab's far face, which DFT holds as they are. r²SCAN+rVV10 in our DFT code (PAW, 480 eV, dipole correction) relaxed up to 6 Å on each side of the interface, and the same atoms of each slab alone, for up to three pairs of endings. The values are those of the pair with the highest work of separation less the cost of its two cuts, which is the potential's less what the bare slabs gain in DFT. Band edges are those of the unstrained bulk crystals in HSE06, plus any spin–orbit shift, lined up by the atoms' potentials in each slab's middle, and followed to the interface along any field there. The spin–orbit shifts of GeTe are HSE06's own, on that build. They're how far the whole zone's edges move, against the mean potential, when the coupling is turned on.", "check_against_measurements": {"summary": "The barriers were compared with published measurements on 249 pairs, whatever face was measured and with a pair's two barriers related by its measured gap, and were 0.45 eV off for electrons and 0.53 for holes (root mean square), with the largest misses on wide gaps. Their differences between two substrates under one metal beat predicting none, though for electrons only narrowly without the gaps of over 5 eV, but those between two metals on one substrate didn't: they were 0.44 eV off against 0.38, though 70% of those measured at 0.2 eV or more had the right sign. The works were compared with those of 62 pairs, mostly from liquid drops on ceramics or glass and then raised by 28% (the median by which the solid metals' calculated surface energies exceed their liquids' measured surface tensions), and were 0.76 J/m² too high on average, most of all on nitrides, SiC and diamond, and their differences were worse than predicting none (1.04 against 0.54 J/m²). The dipole is unchecked. Where two metals' barriers were calculated to differ by 0.65 eV or more, the measured difference was typically a third of that, so a ranking of metals is the calculation's, and may not hold in real contacts. The 25 electron barriers that were calculated at 0.6 eV or less, with 1.5 eV or more for holes, were 0.5 eV too low on average. About a fifth of the library was added after this comparison: most of its magnets, ordered alloys and semimetals, every crystal of over 24 atoms, and those with Pr, Nd or a noble gas. Eleven electron barriers with those metals, seven of them Cr's, were then 0.77 eV off, or 0.43 without Cr on BN, which was 2.2 eV too low. Three more were stopped unfinished.", "properties": {"electron barrier": {"bar": "missed, with an error in a change of substrate of 0.63 eV, against a bar of 0.40 and 1.31 for predicting no change", "least_change_taken_as_resolved": "0.65 eV"}, "hole barrier": {"bar": "missed, with an error in a change of substrate of 0.80 eV, against a bar of 0.40 and 1.71 for predicting no change", "least_change_taken_as_resolved": "0.8 eV"}}, "failed": {"a barrier's change between two metals on one substrate": "an error of 0.44 eV, against a bar of 0.40 and 0.38 for predicting no change", "work of separation": "an error in a change of 1.04 J/m², against a bar of 0.45 and 0.54 for predicting no change"}}, "known_limit": "Against measurements of liquid metals on crystals with a gap, this method's works of separation did worse than predicting no change. They are those of ideal, clean faces, and can be many times the measured ones, above all on diamond, SiC and nitrides. Our DFT code often warns that a k-mesh, which is shifted off Γ, lacks the crystal's symmetry. For 107 bulk crystals with that warning, the HSE06 gaps were within 0.1 eV of VASP's. Its effect on the slabs is untested.", "warnings": ["Nothing tests how far the two crystals would react in time, or whether this interface could be grown. Other faces, endings or oxygen contents can give very different values."], "caution": "Some of these results are doubtful; see the notes after them.", "substrate": {"formula": "GeTe", "space_group": "R3m", "lattice_lengths_A": [4.177, 4.177, 10.751], "face": "(11-20)", "cells_in_the_ending": 1, "outer_planes_before_relaxing": "GeTe, GeTe at 2.1 Å", "on_the_relaxed_bare_face": "each element's outermost atom lies at a depth of 0.0 Å for Te and 0.2 Å for Ge", "hse06_gap_eV": 0.6, "r2scan_rvv10_gap_without_spin_orbit_coupling_eV": 0.55, "spin_orbit_coupling_included": true, "bare_ionisation_energy_eV": 4.65, "bare_electron_affinity_eV": 4.05}, "film": {"formula": "TiAl3", "space_group": "I4/mmm", "lattice_lengths_A": [3.816, 3.816, 8.548], "face": "(101)", "cells_in_the_ending": 1, "outer_planes_before_relaxing": "Al, Ti at 0.9 Å, Al at 1.7 Å, Al at 2.6 Å", "on_the_relaxed_bare_face": "each element's outermost atom lies at a depth of 0.0 Å for Al and 0.8 Å for Ti", "note": "The lattice lengths are the unstrained crystal's, and the bare levels the strained film's.", "bare_work_function_eV": 4.48}, "fit": "6 cells of TiAl₃(101) on 4 of GeTe(11-20), with [1-3-1] along [1-100], in 103.7 Å² and 184 atoms; the film is strained by +0.1% and −3.3% in the plane and +1.4% along its normal", "values": {"electron_barrier_eV": 0.38, "hole_barrier_eV": 0.22, "work_of_separation_J_per_m2": 2.11, "shortest_distance_across_A": 2.46, "interface_dipole_eV": 0.04}, "standard_errors": {}, "definitions": {"electron_barrier_eV": "The substrate's conduction edge less the Fermi level.", "hole_barrier_eV": "The Fermi level less the substrate's valence edge.", "work_of_separation_J_per_m2": "The energy to part the interface into two relaxed slabs, with the film still strained.", "shortest_distance_across_A": "The shortest distance between an atom of the substrate and one of the film.", "interface_dipole_eV": "How far joining raises the film's levels against the substrate's, from where a common vacuum level puts them."}, "search": ["the learned potential PET-MAD, with D3's dispersion, relaxed 32 placings of 2 pairs of endings, and has a work of separation of 2.09 J/m² for this one", "GeTe ends, before relaxing and in one cell of its face, in GeTe, GeTe at 2.1 Å", "TiAl₃ ends, before relaxing and in one cell of its face, in Al, Ti at 0.9 Å, Al at 1.7 Å, Al at 2.6 Å"], "other_endings": ["in the same DFT with TiAl₃ ending in Al, Al at 0.9 Å, Ti at 1.7 Å, Al at 2.6 Å, which ranks 0.90 J/m² behind: electron barrier 0.83 eV, hole barrier −0.23 eV, dipole −0.93 eV and work of separation 1.22 J/m², with a bare work function of 3.95 eV for TiAl₃ and Al–Ge nearest across (its joined cell's furthest atom, of Ge, moved 1.59 Å; less sure, for charge in r²SCAN's own bands, a negative barrier, a rearranged joined cell and the start of a reaction or of mixing)"], "bonding": "shortest distance across 2.46 Å (Al–Ge, the film's atom first); contacts within 1.17 times their covalent radii and 0.7 Å of both atoms' shortest: Al–Ge 9.6 per nm² at 2.46–2.80 Å, Ti–Ge 6.8 per nm² at 2.57–3.00 Å, Al–Te 6.8 per nm² at 2.66–2.98 Å, Ti–Te 6.8 per nm² at 2.84–3.31 Å", "structure": {"cell_A": [[-4.039, 6.002, 0.0], [-13.239, -6.002, 0.0], [0.0, 0.0, 50.4]], "symbols": "Ge Te Ge Te Ge Te Ge Te Ge Te Ge Te Ge Te Ge Te Ge Te Ge Te Ge Te Ge Te Ge Te Ge Te Ge Te Ge Te Ge Te Ge Te Ge Te Ge Te Ge Te Ge Te Ge Te Ge Te Ge Te Ge Te Ge Te Ge Te Ge Te Ge Te Ge Te Ge Te Ge Te Ge Te Ge Te Ge Te Ge Te Ge Te Ge Te Ge Te Ge Te Ge Te Ge Te Ge Te Al Al Ti Al Al Al Ti Al Al Al Ti Al Al Al Ti Al Al Al Ti Al Al Al Ti Al Al Al Ti Al Al Al Ti Al Al Al Ti Al Al Al Ti Al Al Al Ti Al Al Al Ti Al Al Al Ti Al Al Al Ti Al Al Al Ti Al Al Al Ti Al Al Al Ti Al Al Al Ti Al Al Al Ti Al Al Al Ti Al Al Al Ti Al Al Al Ti Al Al Al Ti Al Al Al Ti Al", "substrate_atoms": 88, "positions_from_the_learned_potential_A": [[-4.62, 0.07, 7.59], [-8.85, 2.76, 7.32], [-6.84, -3.07, 9.2], [-6.84, -0.22, 9.4], [-4.41, 0.08, 11.67], [-8.82, 2.79, 11.59], [-10.68, 2.99, 13.65], [-6.79, -0.21, 13.65], [-4.34, -0.01, 15.74], [-8.81, 2.79, 15.74], [-10.68, 2.99, 17.83], [-6.79, -0.21, 17.83], [-4.34, -0.01, 19.92], [-8.81, 2.79, 19.92], [-10.68, 2.99, 22.0], [-6.79, -0.21, 22.0], [-4.33, -0.07, 24.2], [-8.71, 2.76, 24.14], [-10.69, 2.91, 26.07], [-6.7, -0.29, 26.02], [-7.58, -0.44, 28.6], [-8.82, 2.79, 28.64], [-0.3, 0.07, 7.59], [-4.53, 2.76, 7.32], [-6.56, 2.94, 9.2], [-2.52, -0.22, 9.4], [-0.09, 0.08, 11.67], [-4.5, 2.79, 11.59], [-6.36, 2.99, 13.65], [-2.47, -0.21, 13.65], [-4.06, 5.99, 15.74], [-4.49, 2.79, 15.74], [-6.36, 2.99, 17.83], [-2.47, -0.21, 17.83], [-4.06, 5.99, 19.92], [-4.49, 2.79, 19.92], [-6.36, 2.99, 22.0], [-2.47, -0.21, 22.0], [-0.23, -0.03, 24.36], [-4.56, 2.76, 24.12], [-6.52, 3.03, 26.09], [-2.45, -0.23, 26.27], [-1.55, 0.69, 29.35], [-5.02, 1.81, 28.74], [-13.26, 0.07, 7.59], [-13.45, -3.24, 7.32], [-2.24, 2.94, 9.2], [-15.48, -0.22, 9.4], [-13.05, 0.08, 11.67], [-13.42, -3.21, 11.59], [-2.04, 2.99, 13.65], [-15.43, -0.21, 13.65], [-12.98, -0.01, 15.74], [-13.41, -3.21, 15.74], [-2.04, 2.99, 17.83], [-15.43, -0.21, 17.83], [-12.98, -0.01, 19.92], [-13.41, -3.21, 19.92], [-2.04, 2.99, 22.0], [-15.43, -0.21, 22.0], [-13.05, -0.07, 24.3], [-13.43, -3.2, 24.22], [-2.32, 3.12, 25.98], [-15.5, -0.17, 26.28], [-15.29, 0.07, 29.28], [-13.87, -2.84, 28.19], [-8.94, 0.07, 7.59], [-9.13, -3.24, 7.32], [-11.16, -3.07, 9.2], [-11.16, -0.22, 9.4], [-8.73, 0.08, 11.67], [-9.1, -3.21, 11.59], [-10.96, -3.01, 13.65], [-11.11, -0.21, 13.65], [-8.66, -0.01, 15.74], [-9.09, -3.21, 15.74], [-10.96, -3.01, 17.83], [-11.11, -0.21, 17.83], [-8.66, -0.01, 19.92], [-9.09, -3.21, 19.92], [-10.96, -3.01, 22.0], [-11.11, -0.21, 22.0], [-8.79, -0.11, 24.18], [-9.06, -3.22, 24.23], [-11.01, -2.98, 26.22], [-11.07, -0.24, 26.3], [-11.52, -0.74, 29.29], [-8.78, -2.92, 28.45], [-14.0, -2.5, 43.08], [-3.01, 2.34, 42.33], [-1.75, 0.07, 41.46], [-14.23, -3.31, 40.55], [-3.31, 1.32, 39.68], [-15.79, -2.05, 38.81], [-1.31, 1.59, 37.93], [-13.79, -1.78, 37.05], [-2.87, 2.84, 36.16], [-1.64, 0.47, 35.31], [-14.11, -2.9, 34.43], [-3.2, 1.74, 33.55], [-15.65, -1.66, 32.68], [-14.45, -4.03, 31.81], [-3.97, 5.57, 30.96], [-2.83, 3.23, 30.04], [-4.32, 4.51, 43.08], [-6.57, 3.34, 42.33], [-5.3, 1.07, 41.46], [-4.55, 3.69, 40.55], [-6.86, 2.32, 39.68], [-6.1, 4.96, 38.81], [-4.86, 2.59, 37.93], [-4.11, 5.22, 37.05], [-6.42, 3.84, 36.16], [-5.19, 1.47, 35.3], [-4.42, 4.11, 34.43], [-6.74, 2.74, 33.57], [-1.95, -0.62, 32.7], [-4.78, 3.01, 31.83], [-3.56, 0.65, 30.92], [-6.35, 4.25, 30.09], [-7.38, 0.51, 43.08], [-9.63, -0.66, 42.33], [-8.37, -2.93, 41.46], [-7.61, -0.31, 40.55], [-9.93, -1.68, 39.68], [-9.17, 0.95, 38.81], [-7.93, -1.41, 37.93], [-7.17, 1.22, 37.05], [-9.49, -0.16, 36.16], [-8.25, -2.54, 35.3], [-7.5, 0.11, 34.4], [-9.78, -1.27, 33.53], [-9.03, 1.4, 32.62], [-7.8, -1.02, 31.71], [-10.67, 2.61, 30.79], [-9.43, 0.32, 30.1], [-3.83, -0.5, 43.08], [-6.08, -1.66, 42.33], [-8.85, 2.07, 41.46], [-4.06, -1.31, 40.55], [-6.37, -2.68, 39.68], [-5.62, -0.05, 38.81], [-8.41, 3.59, 37.93], [-3.62, 0.22, 37.05], [-5.94, -1.16, 36.16], [-8.74, 2.47, 35.29], [-3.96, -0.89, 34.41], [-6.28, -2.26, 33.53], [-5.53, 0.39, 32.63], [-8.28, 3.98, 31.85], [-7.05, 1.63, 30.73], [-5.58, -0.86, 30.01], [-10.94, 1.51, 43.08], [-13.19, 0.34, 42.33], [-11.92, -1.93, 41.46], [-11.17, 0.69, 40.55], [-13.48, -0.68, 39.68], [-12.72, 1.95, 38.81], [-11.48, -0.41, 37.93], [-10.73, 2.22, 37.05], [-13.04, 0.84, 36.16], [-11.79, -1.54, 35.3], [-11.04, 1.11, 34.4], [-13.35, -0.28, 33.58], [-8.57, -3.62, 32.65], [-11.37, -0.02, 31.88], [-10.16, -2.39, 30.87], [-13.02, 1.1, 30.14], [-10.45, -3.5, 43.08], [-12.7, -4.66, 42.33], [-15.47, -0.93, 41.46], [-10.68, -4.31, 40.55], [-12.99, -5.68, 39.68], [-12.24, -3.05, 38.81], [-15.03, 0.59, 37.93], [-10.24, -2.78, 37.05], [-12.56, -4.16, 36.16], [-15.36, -0.54, 35.3], [-10.56, -3.9, 34.42], [-12.89, -5.27, 33.57], [-12.13, -2.64, 32.68], [-14.92, 0.94, 31.9], [-13.66, -1.44, 30.8], [-12.39, -3.86, 30.15]], "relaxed_positions_A": [[-4.62, 0.07, 7.59], [-8.85, 2.76, 7.32], [-6.84, -3.07, 9.2], [-6.84, -0.22, 9.4], [-4.41, 0.08, 11.67], [-8.82, 2.79, 11.59], [-10.68, 2.99, 13.65], [-6.79, -0.21, 13.65], [-4.34, -0.01, 15.74], [-8.81, 2.79, 15.74], [-10.68, 2.99, 17.83], [-6.79, -0.21, 17.83], [-4.34, -0.01, 19.92], [-8.81, 2.79, 19.92], [-10.68, 2.99, 22.0], [-6.79, -0.21, 22.0], [-4.3, -0.07, 24.17], [-8.72, 2.77, 24.14], [-10.7, 2.94, 26.07], [-6.72, -0.26, 26.02], [-7.57, -0.44, 28.6], [-8.86, 2.79, 28.6], [-0.3, 0.07, 7.59], [-4.53, 2.76, 7.32], [-6.56, 2.94, 9.2], [-2.52, -0.22, 9.4], [-0.09, 0.08, 11.67], [-4.5, 2.79, 11.59], [-6.36, 2.99, 13.65], [-2.47, -0.21, 13.65], [-4.06, 5.99, 15.74], [-4.49, 2.79, 15.74], [-6.36, 2.99, 17.83], [-2.47, -0.21, 17.83], [-4.06, 5.99, 19.92], [-4.49, 2.79, 19.92], [-6.36, 2.99, 22.0], [-2.47, -0.21, 22.0], [-0.19, -0.04, 24.24], [-4.54, 2.78, 24.1], [-6.52, 3.06, 26.03], [-2.41, -0.21, 26.2], [-1.53, 0.71, 29.34], [-5.02, 1.79, 28.71], [-13.26, 0.07, 7.59], [-13.45, -3.24, 7.32], [-2.24, 2.94, 9.2], [-15.48, -0.22, 9.4], [-13.05, 0.08, 11.67], [-13.42, -3.21, 11.59], [-2.04, 2.99, 13.65], [-15.43, -0.21, 13.65], [-12.98, -0.01, 15.74], [-13.41, -3.21, 15.74], [-2.04, 2.99, 17.83], [-15.43, -0.21, 17.83], [-12.98, -0.01, 19.92], [-13.41, -3.21, 19.92], [-2.04, 2.99, 22.0], [-15.43, -0.21, 22.0], [-13.09, -0.08, 24.26], [-13.4, -3.2, 24.16], [-2.29, 3.11, 25.92], [-15.5, -0.18, 26.17], [-15.28, 0.12, 29.3], [-13.9, -2.81, 28.21], [-8.94, 0.07, 7.59], [-9.13, -3.24, 7.32], [-11.16, -3.07, 9.2], [-11.16, -0.22, 9.4], [-8.73, 0.08, 11.67], [-9.1, -3.21, 11.59], [-10.96, -3.01, 13.65], [-11.11, -0.21, 13.65], [-8.66, -0.01, 15.74], [-9.09, -3.21, 15.74], [-10.96, -3.01, 17.83], [-11.11, -0.21, 17.83], [-8.66, -0.01, 19.92], [-9.09, -3.21, 19.92], [-10.96, -3.01, 22.0], [-11.11, -0.21, 22.0], [-8.79, -0.1, 24.16], [-9.07, -3.22, 24.19], [-11.0, -2.95, 26.17], [-11.12, -0.23, 26.24], [-11.52, -0.75, 29.35], [-8.85, -2.86, 28.4], [-14.01, -2.53, 43.14], [-3.02, 2.31, 42.4], [-1.75, 0.04, 41.52], [-14.24, -3.34, 40.62], [-3.31, 1.29, 39.75], [-15.79, -2.08, 38.87], [-1.31, 1.56, 38.0], [-13.8, -1.81, 37.12], [-2.87, 2.81, 36.23], [-1.64, 0.45, 35.36], [-14.11, -2.92, 34.48], [-3.2, 1.72, 33.59], [-15.65, -1.66, 32.72], [-14.47, -4.03, 31.81], [-3.97, 5.58, 30.99], [-2.92, 3.26, 30.0], [-4.32, 4.48, 43.14], [-6.57, 3.31, 42.4], [-5.3, 1.04, 41.52], [-4.55, 3.66, 40.62], [-6.86, 2.29, 39.75], [-6.11, 4.93, 38.87], [-4.87, 2.56, 38.0], [-4.11, 5.19, 37.12], [-6.43, 3.81, 36.23], [-5.19, 1.44, 35.35], [-4.43, 4.09, 34.47], [-6.74, 2.72, 33.61], [-1.95, -0.62, 32.74], [-4.76, 3.01, 31.88], [-3.55, 0.64, 30.92], [-6.28, 4.24, 30.08], [-7.39, 0.48, 43.14], [-9.64, -0.69, 42.4], [-8.37, -2.96, 41.52], [-7.62, -0.34, 40.62], [-9.93, -1.71, 39.75], [-9.17, 0.92, 38.87], [-7.93, -1.44, 38.0], [-7.18, 1.19, 37.12], [-9.49, -0.19, 36.23], [-8.24, -2.55, 35.35], [-7.5, 0.09, 34.44], [-9.78, -1.28, 33.57], [-9.02, 1.39, 32.63], [-7.79, -1.03, 31.74], [-10.66, 2.62, 30.79], [-9.44, 0.35, 30.08], [-3.83, -0.53, 43.14], [-6.08, -1.69, 42.4], [-8.86, 2.04, 41.52], [-4.06, -1.34, 40.62], [-6.38, -2.71, 39.75], [-5.62, -0.08, 38.87], [-8.42, 3.56, 38.0], [-3.63, 0.19, 37.12], [-5.94, -1.19, 36.23], [-8.74, 2.45, 35.34], [-3.96, -0.91, 34.45], [-6.27, -2.27, 33.55], [-5.54, 0.37, 32.65], [-8.27, 3.98, 31.86], [-7.03, 1.63, 30.71], [-5.52, -0.87, 29.95], [-10.94, 1.48, 43.14], [-13.19, 0.31, 42.4], [-11.92, -1.96, 41.52], [-11.17, 0.66, 40.62], [-13.48, -0.71, 39.75], [-12.73, 1.92, 38.87], [-11.48, -0.44, 38.0], [-10.73, 2.19, 37.12], [-13.05, 0.81, 36.23], [-11.79, -1.56, 35.36], [-11.04, 1.09, 34.44], [-13.36, -0.29, 33.61], [-8.56, -3.62, 32.67], [-11.37, -0.01, 31.9], [-10.15, -2.39, 30.89], [-13.01, 1.13, 30.13], [-10.45, -3.53, 43.14], [-12.7, -4.69, 42.4], [-15.48, -0.96, 41.52], [-10.68, -4.34, 40.62], [-13.0, -5.71, 39.75], [-12.24, -3.08, 38.87], [-15.04, 0.56, 38.0], [-10.25, -2.81, 37.12], [-12.56, -4.19, 36.23], [-15.36, -0.55, 35.36], [-10.56, -3.91, 34.46], [-12.9, -5.28, 33.59], [-12.14, -2.63, 32.7], [-14.92, 0.95, 31.92], [-13.68, -1.42, 30.81], [-12.39, -3.84, 30.14]], "largest_force_eV_per_A": 0.044}, "notes_on_the_results": {"warnings": ["The joined cell has rearranged, moving an atom of Ge in GeTe by 3.3 Å, and another search could end elsewhere.", "The crystals have begun to react or mix, and the values include that. These atoms have lost at least half of their shortest bonds to their own crystal, and are bonded to the other: 1 Ge of GeTe (from Te to Ti), 1 Te of GeTe (from Ge to Ti) and 1 Ge of GeTe (from Te to Al).", "The comparison with measurements had no search of the whole zone, and took every spin–orbit shift from r²SCAN, so it doesn't test how the edges of GeTe are found here."]}, "run_times": ["structure search with the learned potential PET-MAD and D3 (184 atoms): 330 s on 16 vCPUs (AMD EPYC).", "r²SCAN+rVV10 potentials and edges of a bulk crystal in our DFT code (2 atoms): 11 s on 16 vCPUs (AMD EPYC).", "HSE06 band edges of a bulk crystal in our DFT code (2 atoms): 11 s on 16 vCPUs (AMD EPYC).", "r²SCAN+rVV10 relaxation of a slab in our DFT code, 5 runs (88 to 184 atoms): 43 to 811 s each on 16 vCPUs (AMD EPYC).", "r²SCAN+rVV10 single point of a slab in our DFT code, 5 runs (88 to 184 atoms): 49 to 441 s each on 16 vCPUs (AMD EPYC).", "HSE06 band edges of GeTe, at listed points and over the zone, in our DFT code (2 atoms): 11 s on 16 vCPUs (AMD EPYC).", "HSE06 band edges of GeTe over the zone, without and with spin–orbit coupling, each started from r²SCAN, in our DFT code (2 atoms): 110 s on 16 vCPUs (Intel Xeon)."]}